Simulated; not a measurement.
{"subject": "a clean grain boundary", "material": "NiAl (CsCl type)", "boundary": "Σ3 (110) twist boundary", "method": "Plane-wave PAW DFT in our DFT code, at 0 K, without vibrations or spin–orbit coupling. The cell is a periodic bicrystal of 78 atoms, with two equivalent boundaries about 13 Å apart. r²SCAN relaxed its atoms (to 0.01 eV/Å, from a shaken start in place of the program's test for saddles) and its third vector, with the other two held at r²SCAN's bulk lattice. The boundary's energy is the bicrystal's excess over the perfect crystal, on the same k-points in the plane. The work of separation is the energy to part one boundary into two faces in the same repeat, so it has no plastic work and no larger reconstruction. The faces are as the cut leaves them, and may keep part of the boundary. r²SCAN relaxed the faces on a coarser mesh, and their energy is on the bicrystal's. The values in PBEsol and RPBE are single points on r²SCAN's structures, scaled evenly to each method's own bulk volume. The bicrystal's mesh has 96 k-points, a Gaussian smearing of 0.15 eV is extrapolated to none, and the smooth cutoff's middle is 480 eV in r²SCAN, 450 eV in PBEsol and 450 eV in RPBE. The search for lower electronic states was on for these energies.", "search": "Potentials only proposed the structures. 411 trials, many with annealing, varied the grains' slide and the boundary's number of atoms, in repeats of up to 2 coincidence cells, at the crystal's own composition. Most ran on the learned potential NEP89, and the learned potential PET-MAD ranked the best. The first two searches, which were independent, ended on the same energy. No other form came close on the potential, and r²SCAN relaxed this one. The cut is the weakest that the potential found among 70 flat and wavy ones.", "lab_check": "Our energies of conducting compounds' boundaries have no lab check, as we found no usable measurement.", "our_tests": "These are of samples from all our crystals. Of 62 boundaries searched again, about three times as long and from other seeds, 4 fell by 3 to 5% in energy and no other by over 1%. In 30, grains 1.7 times as thick changed the energy by 1.3% on average (at most 6.5%), and the excess volume by 0.03 Å (10% of its mean). Relaxing 13 again, with no symmetry and the program's own tolerances and test for saddles, left 12 within 0.5%, while one grain of the other transformed. On six, VASP's r²SCAN was within 3% of our DFT code's in the work of separation, and in the energy within 4%, or 0.003 J/m² for a twin of 0.02.", "doubts": ["Its work of separation is an upper bound, as a larger repeat or a further search may find a weaker cut."], "geometry": {"disorientation_deg": 60.0, "lower_grain's_directions": {"x": "[1-12]", "y": "[1-1-1]"}, "r²SCAN_lattice_constants_A": [2.864, 2.864, 2.864], "in_series": ["twist on (110), at 70.5° (the twist angle)"]}, "boundary_energy_J_m2": {"r²SCAN": 0.537, "PBEsol": 0.509, "RPBE": 0.446}, "work_of_separation_J_m2": {"r²SCAN": 3.0, "PBEsol": 3.11, "RPBE": 2.43}, "agreement": "The methods agree on the sign of the boundary's energy, and span 17% of r²SCAN's value. The methods agree on the sign of the work of separation, and span 23% of r²SCAN's value.", "r²SCAN_form": {"about": "A bond joins unlike atoms within 3.1 Å, so any between like atoms go uncounted. An atom is disturbed if its nearest shells, of twelve or more atoms, lie, as a root mean square, over a tenth of the shortest bond from their places in either grain. A hole's radius is the distance from its middle to the nearest nucleus. Counts are for one boundary.", "excess_volume_A3_per_A2": 0.09, "repeat_in_coincidence_cells": 1, "repeat's_area_A2": 34.8, "the_boundary's_plane_is": "no mirror or glide plane", "disturbed_atoms_per_nm2": 34.5, "net_bonds_missing_per_nm2": 11.5, "bonds_cut_in_separation_per_nm2": 23.0, "shortest_distances_A": {"bicrystal": {"Al–Al": 2.62, "Al–Ni": 2.4, "Ni–Ni": 2.5}, "bulk": {"Al–Al": 2.86, "Al–Ni": 2.48, "Ni–Ni": 2.86}}, "roomiest_hole's_radius_A": {"bicrystal": 1.81, "bulk": 1.6}}, "r²SCAN_sites": {"about": "The 4 most disturbed of the boundary's unlike sites, and then the bulk's.", "columns": ["element", "height_over_the_boundary_A", "in_each_repeat", "bonds", "shortest_bond_A", "mean_bond_A", "voronoi_volume_A3"], "rows": [["Ni", 0.95, 2, 8, 2.48, 2.52, 12.3], ["Al", 0.96, 2, 8, 2.48, 2.51, 12.3], ["Al", 1.15, 4, 7, 2.4, 2.47, 11.9], ["Ni", 1.1, 4, 7, 2.4, 2.47, 11.9], ["Ni", "bulk", null, 8, 2.48, 2.48, 11.7], ["Al", "bulk", null, 8, 2.48, 2.48, 11.7]]}, "r²SCAN_structure": {"about": "The relaxed bicrystal, in Cartesian Å. One boundary lies at z = 13.32, and the other at about 1.", "cell": [[7.015, 0.0, 0.0], [0.0, 4.96, 0.0], [-1.172, -1.693, 26.498]], "atoms": ["Al 0.59 0.84 0.12", "Ni 0.59 3.32 0.14", "Ni 4.09 3.32 2.03", "Al 4.09 0.83 2.05", "Ni 1.74 -0.05 2.18", "Ni 6.45 1.71 2.18", "Al 1.71 2.46 2.23", "Al 6.47 4.16 2.23", "Ni 2.95 1.63 4.14", "Ni 5.23 0.03 4.14", "Al 2.94 4.12 4.15", "Al 5.24 2.50 4.15", "Al 0.59 0.83 4.18", "Ni 0.59 3.31 4.22", "Ni 6.43 1.67 6.18", "Ni 1.76 -0.02 6.18", "Ni 4.09 3.31 6.19", "Al 4.09 0.83 6.19", "Al 1.77 2.46 6.19", "Al 6.42 4.15 6.20", "Al 0.60 0.81 8.21", "Al 5.25 2.50 8.21", "Al 2.92 4.13 8.22", "Ni 2.92 1.65 8.22", "Ni 5.26 0.02 8.22", "Ni 0.59 3.29 8.22", "Ni 6.43 1.65 10.19", "Al 6.43 4.13 10.23", "Al 1.77 2.46 10.26", "Al 4.07 0.84 10.26", "Ni 1.78 -0.03 10.26", "Ni 4.06 3.33 10.27", "Al 0.54 0.80 12.17", "Al 5.30 2.50 12.17", "Ni 0.57 3.25 12.22", "Ni 5.27 0.05 12.22", "Al 2.92 4.13 12.36", "Ni 2.92 1.64 12.37", "Ni -0.59 1.64 14.27", "Al -0.59 -0.84 14.28", "Ni 1.76 3.24 14.42", "Ni 4.07 0.04 14.42", "Al 1.79 0.79 14.47", "Al 4.05 2.49 14.47", "Ni 5.29 3.32 16.38", "Ni 0.56 -0.05 16.38", "Al 0.57 2.45 16.38", "Al 5.28 0.83 16.38", "Al 2.92 -0.84 16.42", "Ni 2.92 1.64 16.45", "Al -0.59 -0.84 18.42", "Ni -0.59 1.64 18.42", "Ni 4.09 0.00 18.43", "Ni 1.75 3.27 18.43", "Al 4.10 2.48 18.43", "Al 1.74 0.79 18.43", "Al 5.26 0.81 20.45", "Al 2.92 -0.85 20.45", "Ni 2.92 1.63 20.45", "Ni 0.58 -0.03 20.45", "Ni 5.26 3.29 20.45", "Al 0.58 2.45 20.45", "Al 4.10 2.47 22.47", "Al 1.74 0.79 22.47", "Ni 4.09 0.00 22.47", "Ni 1.75 3.27 22.48", "Al -0.59 -0.85 22.48", "Ni -0.59 1.63 22.48", "Ni 2.92 1.63 24.45", "Al 2.92 -0.85 24.49", "Al 5.28 0.82 24.52", "Al 0.57 2.44 24.52", "Ni 5.29 3.31 24.53", "Ni 0.56 -0.05 24.53", "Al 1.80 0.78 26.43", "Al 4.05 2.48 26.43", "Ni 1.77 3.23 26.48", "Ni 4.08 0.03 26.49"]}, "run_times": ["search for the boundary's low forms, on the learned potential NEP89 (in LAMMPS) and the learned potential PET-MAD, 2 runs: 307 to 494 s each on 16 vCPUs (AMD EPYC, Intel Xeon).", "r²SCAN relaxation of the bulk, in our DFT code (2 atoms): 13 s on 16 vCPUs (AMD EPYC).", "r²SCAN relaxation of one form of the boundary, with single points of it and of the perfect crystal, in our DFT code (78 atoms): 237 s on 16 vCPUs (AMD EPYC).", "r²SCAN single points of the bicrystal and the perfect crystal, in our DFT code (78 atoms): 696 s on 16 vCPUs (AMD EPYC).", "search for the weakest cut, on the learned potential PET-MAD (78 atoms): 64 s on 16 vCPUs (AMD EPYC).", "r²SCAN relaxation and single point of the cleaved cell, in our DFT code (78 atoms): 955 s on 16 vCPUs (AMD EPYC).", "PBEsol relaxation of the bulk, in our DFT code (2 atoms): 12 s on 16 vCPUs (AMD EPYC).", "PBEsol single points of the bicrystal and the perfect crystal, in our DFT code (78 atoms): 399 s on 16 vCPUs (AMD EPYC).", "PBEsol single point of the cleaved cell, in our DFT code (78 atoms): 233 s on 16 vCPUs (AMD EPYC).", "RPBE relaxation of the bulk, in our DFT code (2 atoms): 17 s on 16 vCPUs (AMD EPYC).", "RPBE single points of the bicrystal and the perfect crystal, in our DFT code (78 atoms): 611 s on 16 vCPUs (AMD EPYC).", "RPBE single point of the cleaved cell, in our DFT code (78 atoms): 247 s on 16 vCPUs (AMD EPYC)."]}